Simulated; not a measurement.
{"material": "P-4m2 AlInAs₂(001) [zincblende (100)] on R3m GeTe(11-20)", "family": "junctions of semiconductors and insulators", "design": {"substrate": "GeTe", "film": "AlInAs2", "fit": 1}, "method": "One abrupt interface between two stoichiometric slabs in vacuum, at 0 K, with the film strained to the substrate. Indices are on the axes of each space group's standard setting. Each crystal was relaxed beforehand in r²SCAN+rVV10 in VASP. The learned potential PET-MAD ranked its faces and endings, and with D3 chose the arrangement, and but for magnetic metals and some other magnets set the film's thinning and inner displacements and each slab's far face, which DFT holds as they are. r²SCAN+rVV10 in our DFT code (PAW, 480 eV, dipole correction) relaxed up to 6 Å on each side of the interface, and the same atoms of each slab alone, for up to three pairs of endings. The values are those of the pair with the highest work of separation less the cost of its two cuts, which is the potential's less what the bare slabs gain in DFT. Band edges are those of the unstrained bulk crystals in HSE06, plus any spin–orbit shift, lined up by the atoms' potentials in each slab's middle, and followed to the interface along any field there. The spin–orbit shifts of GeTe are HSE06's own, on that build. They're how far the whole zone's edges move, against the mean potential, when the coupling is turned on. The spin–orbit shifts of AlInAs₂ are from r²SCAN in VASP.", "check_against_measurements": {"summary": "The valence offsets were compared with published measurements on 103 pairs, whatever face was measured, and the conduction offsets on 40, many of them derived from measured gaps. They were 0.91 and 0.93 eV off (root mean square). Half of the valence offsets were within 0.38 eV, but 19 missed by over 1 eV, and the worst by 3.9 eV. Sorted afterwards, those with a face that is said to be made neutral by a partly filled plane, or with a warning of a field, did no better than predicting no change, and those with a gap of over 6 eV were about 1.2 eV off. The work and the dipole are unchecked. About a fifth of the library was added after this comparison: most of its magnets, ordered alloys and semimetals, every crystal of over 24 atoms, and those with Pr, Nd or a noble gas.", "properties": {"valence offset": {"bar": "missed, with a mean error in a change of 0.92 eV, against a bar of 0.35 and 1.76 for predicting no change", "least_change_taken_as_resolved": "0.95 eV"}, "conduction offset": {"bar": "missed, with a mean error in a change of 0.70 eV, against a bar of 0.35 and 1.42 for predicting no change", "least_change_taken_as_resolved": "0.95 eV"}}}, "known_limit": "Our DFT code often warns that a k-mesh, which is shifted off Γ, lacks the crystal's symmetry. For 107 bulk crystals with that warning, the HSE06 gaps were within 0.1 eV of VASP's. Its effect on the slabs is untested.", "warnings": ["Under this face, AlInAs₂'s ordered cell has planes with unlike shares of In and Al, where a random alloy's are alike. So its bare levels and the values belong to this ordering and ending, and needn't be the alloy's.", "AlInAs₂ is a small ordered cell, which stands for a crystal whose mixed atoms are usually disordered. Its gap and band edges may differ from a random one's by a few tenths of an eV.", "Nothing tests how far the two crystals would react in time, or whether this interface could be grown. Other faces, endings or oxygen contents can give very different values."], "caution": "Some of these results are doubtful; see the notes after them.", "substrate": {"formula": "GeTe", "space_group": "R3m", "lattice_lengths_A": [4.177, 4.177, 10.751], "face": "(11-20)", "cells_in_the_ending": 1, "outer_planes_before_relaxing": "GeTe, GeTe at 2.1 Å", "on_the_relaxed_bare_face": "each element's outermost atom lies at a depth of 0.0 Å for Te and 0.2 Å for Ge", "hse06_gap_eV": 0.6, "r2scan_rvv10_gap_without_spin_orbit_coupling_eV": 0.55, "spin_orbit_coupling_included": true, "bare_ionisation_energy_eV": 4.67, "bare_electron_affinity_eV": 4.07}, "film": {"formula": "AlInAs2", "space_group": "P-4m2", "lattice_lengths_A": [4.14, 4.14, 5.898], "face": "(001)", "cells_in_the_ending": 2, "outer_planes_before_relaxing": "In, As₂ at 1.6 Å, Al₂ at 2.9 Å", "on_the_relaxed_bare_face": "each element's outermost atom lies at a depth of 0.0 Å for In, 0.3 Å for As and 1.7 Å for Al", "note": "The lattice lengths are the unstrained crystal's, and the bare levels the strained film's.", "hse06_gap_eV": 1.4, "r2scan_rvv10_gap_without_spin_orbit_coupling_eV": 1.22, "spin_orbit_coupling_included": true, "bare_ionisation_energy_eV": 4.9, "bare_electron_affinity_eV": 3.5}, "fit": "6 cells of AlInAs₂(001) on 4 of GeTe(11-20), with [1-10] along [2-201], in 103.7 Å² and 184 atoms; the film is strained by +3.6% and −2.7% in the plane and −0.4% along its normal", "values": {"valence_offset_eV": -0.91, "conduction_offset_eV": -0.12, "work_of_separation_J_per_m2": 0.92, "shortest_distance_across_A": 2.42, "interface_dipole_eV": -0.68, "alignment": "between types I and II, as the two conduction edges are nearly level"}, "standard_errors": {}, "definitions": {"valence_offset_eV": "The film's valence edge less the substrate's.", "conduction_offset_eV": "The film's conduction edge less the substrate's.", "work_of_separation_J_per_m2": "The energy to part the interface into two relaxed slabs, with the film still strained.", "shortest_distance_across_A": "The shortest distance between an atom of the substrate and one of the film.", "interface_dipole_eV": "How far joining raises the film's levels against the substrate's, from where a common vacuum level puts them."}, "search": ["the learned potential PET-MAD, with D3's dispersion, relaxed 32 placings, and has a work of separation of 0.92 J/m² for this one", "GeTe ends, before relaxing and in one cell of its face, in GeTe, GeTe at 2.1 Å", "AlInAs₂(001) is made neutral by a partly filled outer plane, and ends, before relaxing and in 2 cells of its face, in In, As₂ at 1.6 Å, Al₂ at 2.9 Å", "AlInAs₂'s indices are on its ordered cell's axes, and its (001) is the (100) face of its parent zincblende"], "other_endings": [], "bonding": "shortest distance across 2.42 Å (As–Ge, the film's atom first); contacts within 1.17 times their covalent radii and 0.7 Å of both atoms' shortest: As–Ge 4.8 per nm² at 2.42–2.69 Å, In–Ge 2.9 per nm² at 2.67–2.91 Å, In–Te 3.9 per nm² at 2.81–3.14 Å", "structure": {"cell_A": [[0.281, 6.002, 0.0], [-17.278, 0.0, 0.0], [0.0, 0.0, 57.6]], "symbols": "Ge Te Ge Te Ge Te Ge Te Ge Te Ge Te Ge Te Ge Te Ge Te Ge Te Ge Te Ge Te Ge Te Ge Te Ge Te Ge Te Ge Te Ge Te Ge Te Ge Te Ge Te Ge Te Ge Te Ge Te Ge Te Ge Te Ge Te Ge Te Ge Te Ge Te Ge Te Ge Te Ge Te Ge Te Ge Te Ge Te Ge Te Ge Te Ge Te Ge Te Ge Te Ge Te Ge Te Ge Te In As As Al Al As As In In As As Al Al As As In In As As Al Al As As In In As As Al Al As As In In As As Al Al As As In In As As Al Al As As In In As As Al Al As As In In As As Al Al As As In In As As Al Al As As In In As As Al Al As As In In As As Al Al As As In In As As Al Al As As In", "substrate_atoms": 88, "positions_from_the_learned_potential_A": [[-8.94, 0.07, 6.83], [-8.85, 2.76, 6.56], [-10.88, 2.94, 8.44], [-10.87, 5.78, 8.63], [-8.73, 0.08, 10.9], [-8.82, 2.79, 10.82], [-10.68, 2.99, 12.89], [-10.83, 5.79, 12.89], [-8.38, 5.99, 14.98], [-8.81, 2.79, 14.98], [-10.68, 2.99, 17.06], [-10.83, 5.79, 17.06], [-8.38, 5.99, 19.15], [-8.81, 2.79, 19.15], [-10.68, 2.99, 21.24], [-10.83, 5.79, 21.24], [-8.59, 5.9, 23.53], [-8.82, 2.74, 23.2], [-10.72, 2.57, 25.41], [-10.77, 5.83, 25.48], [-8.35, 0.34, 28.09], [-8.67, 2.82, 27.21], [-4.62, 0.07, 6.83], [-4.53, 2.76, 6.56], [-6.56, 2.94, 8.44], [-6.56, 5.78, 8.63], [-4.41, 0.08, 10.9], [-4.5, 2.79, 10.82], [-6.36, 2.99, 12.89], [-6.51, 5.79, 12.89], [-4.06, 5.99, 14.98], [-4.49, 2.79, 14.98], [-6.36, 2.99, 17.06], [-6.51, 5.79, 17.06], [-4.06, 5.99, 19.15], [-4.49, 2.79, 19.15], [-6.36, 2.99, 21.24], [-6.51, 5.79, 21.24], [-4.41, 0.08, 23.34], [-4.44, 2.83, 23.23], [-6.7, 2.99, 25.19], [-6.62, 5.75, 25.63], [-3.58, 0.57, 27.74], [-4.74, 2.83, 27.1], [-0.3, 0.07, 6.83], [-0.21, 2.76, 6.56], [-2.24, 2.94, 8.44], [-2.24, 5.78, 8.63], [-0.09, 0.08, 10.9], [-0.18, 2.79, 10.82], [-2.04, 2.99, 12.89], [-2.19, 5.79, 12.89], [0.26, 5.99, 14.98], [-0.17, 2.79, 14.98], [-2.04, 2.99, 17.06], [-2.19, 5.79, 17.06], [0.26, 5.99, 19.15], [-0.17, 2.79, 19.15], [-2.04, 2.99, 21.24], [-2.19, 5.79, 21.24], [-17.21, 0.04, 23.48], [-0.08, 2.86, 23.39], [-2.09, 3.18, 25.45], [-2.12, 6.0, 25.43], [-1.94, 1.78, 29.13], [-0.3, 3.12, 27.59], [-13.26, 0.07, 6.83], [-13.17, 2.76, 6.56], [-15.2, 2.94, 8.44], [-15.19, 5.78, 8.63], [-13.05, 0.08, 10.9], [-13.14, 2.79, 10.82], [-15.0, 2.99, 12.89], [-15.14, 5.79, 12.89], [-12.7, 5.99, 14.98], [-13.13, 2.79, 14.98], [-15.0, 2.99, 17.06], [-15.14, 5.79, 17.06], [-12.7, 5.99, 19.15], [-13.13, 2.79, 19.15], [-15.0, 2.99, 21.24], [-15.14, 5.79, 21.24], [-12.7, 5.97, 23.49], [-13.1, 2.85, 23.33], [-14.87, 3.1, 25.46], [-15.11, 5.82, 25.6], [-14.02, 1.5, 29.15], [-12.73, 3.17, 27.49], [-13.62, 1.82, 51.04], [-9.63, 0.08, 50.9], [-11.84, 3.55, 50.9], [-13.48, 4.81, 49.46], [-10.74, 1.81, 49.43], [-12.26, 0.31, 48.12], [-9.22, 3.3, 48.12], [-13.62, 1.81, 46.48], [-10.6, 4.81, 46.48], [-9.37, 0.31, 44.93], [-12.11, 3.31, 44.93], [-13.48, 4.81, 43.55], [-10.74, 1.81, 43.55], [-12.25, 0.31, 42.25], [-9.23, 3.31, 42.25], [-13.62, 1.81, 40.61], [-10.6, 4.81, 40.61], [-9.37, 0.31, 39.06], [-12.11, 3.31, 39.06], [-13.48, 4.81, 37.68], [-10.74, 1.81, 37.68], [-12.25, 0.31, 36.37], [-9.23, 3.31, 36.37], [-13.62, 1.81, 34.74], [-10.6, 4.81, 34.74], [-9.38, 0.3, 33.19], [-12.12, 3.32, 33.23], [-13.43, 4.81, 31.83], [-10.72, 1.87, 31.86], [-12.28, 0.39, 30.5], [-9.1, 3.1, 30.54], [-10.51, 4.73, 29.04], [-7.86, 1.82, 51.04], [-3.87, 0.08, 50.9], [-6.08, 3.55, 50.9], [-7.72, 4.81, 49.46], [-4.98, 1.81, 49.43], [-6.5, 0.31, 48.12], [-3.46, 3.3, 48.12], [-7.86, 1.81, 46.48], [-4.84, 4.81, 46.48], [-3.61, 0.31, 44.93], [-6.35, 3.31, 44.93], [-7.72, 4.81, 43.55], [-4.98, 1.81, 43.55], [-6.49, 0.31, 42.25], [-3.47, 3.31, 42.25], [-7.86, 1.81, 40.61], [-4.84, 4.81, 40.61], [-3.61, 0.31, 39.06], [-6.35, 3.31, 39.06], [-7.72, 4.81, 37.68], [-4.98, 1.81, 37.68], [-6.49, 0.31, 36.37], [-3.47, 3.31, 36.37], [-7.86, 1.81, 34.74], [-4.84, 4.81, 34.74], [-3.65, 0.31, 33.12], [-6.35, 3.32, 33.14], [-7.81, 4.77, 31.76], [-5.09, 1.77, 31.72], [-6.75, 0.32, 30.25], [-3.28, 3.19, 30.64], [-4.69, 4.79, 29.15], [-2.1, 1.82, 51.04], [-15.39, 0.08, 50.9], [-0.32, 3.55, 50.9], [-1.96, 4.81, 49.46], [-16.5, 1.81, 49.43], [-0.74, 0.31, 48.12], [-14.98, 3.3, 48.12], [-2.1, 1.81, 46.48], [-16.36, 4.81, 46.48], [-15.13, 0.31, 44.93], [-0.59, 3.31, 44.93], [-1.96, 4.81, 43.55], [-16.5, 1.81, 43.55], [-0.73, 0.31, 42.25], [-14.99, 3.31, 42.25], [-2.1, 1.81, 40.61], [-16.36, 4.81, 40.61], [-15.13, 0.31, 39.06], [-0.59, 3.31, 39.06], [-1.96, 4.81, 37.68], [-16.5, 1.81, 37.68], [-0.73, 0.31, 36.37], [-14.99, 3.31, 36.37], [-2.1, 1.81, 34.74], [-16.36, 4.81, 34.74], [-15.13, 0.31, 33.17], [-0.57, 3.32, 33.23], [-1.86, 4.84, 31.86], [-16.47, 1.89, 31.84], [-0.58, 0.32, 30.49], [-14.97, 3.36, 30.49], [-15.7, 5.39, 28.71]], "relaxed_positions_A": [[-8.94, 0.07, 6.83], [-8.85, 2.76, 6.56], [-10.88, 2.94, 8.44], [-10.87, 5.78, 8.63], [-8.73, 0.08, 10.9], [-8.82, 2.79, 10.82], [-10.68, 2.99, 12.89], [-10.83, 5.79, 12.89], [-8.38, 5.99, 14.98], [-8.81, 2.79, 14.98], [-10.68, 2.99, 17.06], [-10.83, 5.79, 17.06], [-8.38, 5.99, 19.15], [-8.81, 2.79, 19.15], [-10.68, 2.99, 21.24], [-10.83, 5.79, 21.24], [-8.58, 5.89, 23.51], [-8.82, 2.71, 23.21], [-10.75, 2.56, 25.35], [-10.81, 5.78, 25.46], [-8.33, 0.35, 28.1], [-8.73, 2.81, 27.18], [-4.62, 0.07, 6.83], [-4.53, 2.76, 6.56], [-6.56, 2.94, 8.44], [-6.56, 5.78, 8.63], [-4.41, 0.08, 10.9], [-4.5, 2.79, 10.82], [-6.36, 2.99, 12.89], [-6.51, 5.79, 12.89], [-4.06, 5.99, 14.98], [-4.49, 2.79, 14.98], [-6.36, 2.99, 17.06], [-6.51, 5.79, 17.06], [-4.06, 5.99, 19.15], [-4.49, 2.79, 19.15], [-6.36, 2.99, 21.24], [-6.51, 5.79, 21.24], [-4.41, 0.08, 23.27], [-4.45, 2.84, 23.23], [-6.69, 2.97, 25.19], [-6.67, 5.76, 25.68], [-3.51, 0.57, 27.74], [-4.73, 2.81, 27.11], [-0.3, 0.07, 6.83], [-0.21, 2.76, 6.56], [-2.24, 2.94, 8.44], [-2.24, 5.78, 8.63], [-0.09, 0.08, 10.9], [-0.18, 2.79, 10.82], [-2.04, 2.99, 12.89], [-2.19, 5.79, 12.89], [0.26, 5.99, 14.98], [-0.17, 2.79, 14.98], [-2.04, 2.99, 17.06], [-2.19, 5.79, 17.06], [0.26, 5.99, 19.15], [-0.17, 2.79, 19.15], [-2.04, 2.99, 21.24], [-2.19, 5.79, 21.24], [-17.22, 0.04, 23.45], [-0.1, 2.86, 23.36], [-2.06, 3.17, 25.41], [-2.11, 6.0, 25.39], [-1.88, 1.8, 29.13], [-0.26, 3.12, 27.55], [-13.26, 0.07, 6.83], [-13.17, 2.76, 6.56], [-15.2, 2.94, 8.44], [-15.19, 5.78, 8.63], [-13.05, 0.08, 10.9], [-13.14, 2.79, 10.82], [-15.0, 2.99, 12.89], [-15.14, 5.79, 12.89], [-12.7, 5.99, 14.98], [-13.13, 2.79, 14.98], [-15.0, 2.99, 17.06], [-15.14, 5.79, 17.06], [-12.7, 5.99, 19.15], [-13.13, 2.79, 19.15], [-15.0, 2.99, 21.24], [-15.14, 5.79, 21.24], [-12.7, 5.96, 23.43], [-13.1, 2.82, 23.32], [-14.86, 3.03, 25.45], [-15.09, 5.8, 25.58], [-13.98, 1.46, 29.16], [-12.81, 3.12, 27.47], [-13.55, 1.81, 51.02], [-9.57, 0.07, 50.87], [-11.78, 3.54, 50.88], [-13.42, 4.8, 49.43], [-10.68, 1.8, 49.41], [-12.2, 0.3, 48.1], [-9.15, 3.29, 48.09], [-13.56, 1.8, 46.46], [-10.54, 4.8, 46.46], [-9.31, 0.3, 44.91], [-12.04, 3.3, 44.91], [-13.41, 4.8, 43.53], [-10.68, 1.8, 43.53], [-12.19, 0.3, 42.22], [-9.17, 3.3, 42.22], [-13.56, 1.8, 40.59], [-10.54, 4.8, 40.59], [-9.31, 0.3, 39.04], [-12.04, 3.3, 39.04], [-13.41, 4.8, 37.65], [-10.68, 1.8, 37.65], [-12.19, 0.3, 36.35], [-9.17, 3.3, 36.35], [-13.56, 1.8, 34.71], [-10.54, 4.8, 34.71], [-9.32, 0.3, 33.18], [-12.06, 3.3, 33.21], [-13.37, 4.78, 31.79], [-10.66, 1.87, 31.82], [-12.2, 0.36, 30.46], [-9.05, 3.11, 30.52], [-10.34, 4.77, 28.93], [-7.79, 1.81, 51.02], [-3.81, 0.07, 50.87], [-6.02, 3.54, 50.88], [-7.66, 4.8, 49.43], [-4.92, 1.8, 49.41], [-6.44, 0.3, 48.1], [-3.39, 3.29, 48.09], [-7.8, 1.8, 46.46], [-4.78, 4.8, 46.46], [-3.55, 0.3, 44.91], [-6.28, 3.3, 44.91], [-7.66, 4.8, 43.53], [-4.92, 1.8, 43.53], [-6.43, 0.3, 42.22], [-3.41, 3.3, 42.22], [-7.8, 1.8, 40.59], [-4.78, 4.8, 40.59], [-3.55, 0.3, 39.04], [-6.28, 3.3, 39.04], [-7.66, 4.8, 37.65], [-4.92, 1.8, 37.65], [-6.43, 0.3, 36.35], [-3.41, 3.3, 36.35], [-7.8, 1.8, 34.71], [-4.78, 4.8, 34.71], [-3.58, 0.3, 33.11], [-6.28, 3.31, 33.14], [-7.76, 4.75, 31.77], [-5.03, 1.75, 31.7], [-6.71, 0.33, 30.25], [-3.24, 3.2, 30.64], [-4.65, 4.78, 29.12], [-2.04, 1.81, 51.02], [-15.33, 0.07, 50.87], [-0.26, 3.54, 50.88], [-1.9, 4.8, 49.43], [-16.44, 1.8, 49.41], [-0.68, 0.3, 48.1], [-14.91, 3.29, 48.09], [-2.04, 1.8, 46.46], [-16.29, 4.8, 46.46], [-15.06, 0.3, 44.91], [-0.53, 3.3, 44.91], [-1.9, 4.8, 43.53], [-16.44, 1.8, 43.53], [-0.67, 0.3, 42.22], [-14.93, 3.3, 42.22], [-2.04, 1.8, 40.59], [-16.29, 4.8, 40.59], [-15.06, 0.3, 39.04], [-0.53, 3.3, 39.04], [-1.9, 4.8, 37.65], [-16.44, 1.8, 37.65], [-0.67, 0.3, 36.35], [-14.93, 3.3, 36.35], [-2.04, 1.8, 34.71], [-16.29, 4.8, 34.71], [-15.06, 0.3, 33.15], [-0.52, 3.32, 33.22], [-1.8, 4.84, 31.83], [-16.42, 1.88, 31.82], [-0.51, 0.3, 30.45], [-14.94, 3.35, 30.46], [-15.62, 5.37, 28.63]], "largest_force_eV_per_A": 0.023}, "notes_on_the_results": {"warnings": ["AlInAs₂'s bare levels, and so the dipole, are those of its partly filled plane, and may be far from a real surface's. So may the line-up, where the crystals hardly bond.", "The joined cell has rearranged, moving an atom of Ge in GeTe by 3.1 Å, and another search could end elsewhere.", "The crystals have begun to react or mix, and the values include that. These atoms have lost at least half of their shortest bonds to their own crystal, and are bonded to the other: 3 Ge of GeTe (from Te to As).", "Alone, the slab of AlInAs₂ has rearranged, moving an atom of In by 1.2 Å. Its bare levels are that slab's, and the work is measured against it.", "The comparison with measurements had no search of the whole zone, and took every spin–orbit shift from r²SCAN, so it doesn't test how the edges of GeTe are found here."]}, "run_times": ["structure search with the learned potential PET-MAD and D3 (184 atoms): 454 s on 16 vCPUs (AMD EPYC).", "r²SCAN+rVV10 potentials and edges of a bulk crystal in our DFT code, 2 runs (2 to 4 atoms): 4 to 11 s each on 16 vCPUs (AMD EPYC).", "HSE06 band edges of a bulk crystal in our DFT code, 2 runs (2 to 4 atoms): 7 to 11 s each on 16 vCPUs (AMD EPYC).", "r²SCAN+rVV10 relaxation of a slab in our DFT code, 3 runs (88 to 184 atoms): 201 to 1,674 s each on 16 vCPUs (AMD EPYC, Intel Xeon).", "r²SCAN+rVV10 single point of a slab in our DFT code, 3 runs (88 to 184 atoms): 102 to 564 s each on 16 vCPUs (AMD EPYC).", "HSE06 band edges of GeTe, at listed points and over the zone, in our DFT code (2 atoms): 11 s on 16 vCPUs (AMD EPYC).", "HSE06 band edges of GeTe over the zone, without and with spin–orbit coupling, each started from r²SCAN, in our DFT code (2 atoms): 110 s on 16 vCPUs (Intel Xeon).", "HSE06 band edges of AlInAs₂, at listed points and over the zone, in our DFT code (4 atoms): 10 s on 16 vCPUs (AMD EPYC)."]}